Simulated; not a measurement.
{"material": "amorphous Si₅₅Y₃₀La₁₅ oxynitride with 36% N", "family": "silicate, aluminate and oxynitride glasses", "design": {"Al": 0, "Mg": 0, "Sr": 0, "La": 15, "Y": 30, "Sc": 0, "Ta": 0, "Ti": 0, "nitrogen": 36}, "nominal_atomic_percent": {"Si": 21.96, "Y": 11.98, "La": 5.99, "O": 38.44, "N": 21.62}, "method": "One small cell of this glass, which a learned potential quenched from the melt. r²SCAN in the DFT code relaxed the atoms without spin, in a cell whose volume the potential had set, and HSE06 was run on the result. A gap lies between a cell's highest filled and lowest empty levels at Γ, so tail and defect states count. The formation energy is from the elements' crystals and O₂ and N₂ molecules, with no correction. The quench is many orders of magnitude faster than any real melt's, and the glass has no hydrogen or pores, so a deposited film may be denser or lighter. This composition may crystallise, unmix or lose nitrogen when it is really melted.", "check_against_measurements": "None of these values has been checked against measurements.", "atoms_in_the_cell": {"La": 4, "N": 17, "O": 30, "Si": 18, "Y": 9}, "shows_crystalline_order": false, "formation_energy_ev_per_atom": -2.585, "r2scan_gap_ev": 3.424, "hse06_gap_ev": 4.588, "relaxation": {"converged": true, "steps": 7, "energy_change_ev": -0.124, "largest_force_left_ev_per_angstrom": 0.053}, "structure_from_the_learned_potential": {"cubic_cell_side_angstrom": 10.149, "positions_angstrom": {"La": [[9.177, 9.537, 8.542], [5.444, 8.448, 2.713], [2.263, 4.24, 4.761], [0.971, 5.99, 8.735]], "N": [[2.94, 1.921, 5.044], [9.633, 5.245, 5.725], [0.745, 9.739, 6.748], [0.619, 4.048, 0.718], [5.976, 1.481, 5.539], [9.065, 4.531, 8.513], [0.503, 5.895, 3.198], [7.89, 5.035, 3.504], [9.602, 7.947, 4.823], [3.187, 2.232, 1.146], [1.425, 8.666, 9.273], [0.244, 8.414, 1.95], [5.775, 3.918, 6.97], [1.909, 6.501, 0.729], [3.375, 9.824, 7.665], [7.548, 7.65, 2.093], [7.825, 5.199, 0.644]], "O": [[2.305, 7.323, 7.018], [8.46, 9.928, 0.781], [9.048, 7.569, 9.951], [9.4, 7.314, 7.488], [6.973, 8.73, 8.627], [5.08, 0.202, 0.84], [4.966, 7.157, 7.513], [3.754, 2.556, 8.288], [8.594, 2.549, 0.508], [1.329, 1.663, 9.428], [8.212, 2.946, 6.351], [1.978, 8.305, 3.934], [2.789, 9.12, 1.422], [5.849, 2.541, 1.482], [0.068, 0.45, 4.226], [0.75, 3.306, 6.828], [7.36, 6.591, 6.206], [3.268, 5.027, 7.45], [5.692, 5.978, 2.516], [6.808, 1.453, 8.075], [8.261, 10.065, 5.892], [2.655, 4.59, 2.478], [7.389, 0.51, 3.353], [4.831, 3.517, 4.014], [10.131, 3.396, 3.83], [0.843, 1.469, 1.87], [5.97, 9.05, 4.932], [4.513, 0.916, 3.246], [4.932, 4.731, 9.47], [4.017, 6.125, 5.22]], "Si": [[8.979, 4.081, 0.065], [4.563, 2.016, 4.602], [9.405, 3.94, 6.922], [9.824, 9.575, 5.413], [8.962, 6.823, 5.99], [8.804, 8.353, 1.227], [7.39, 5.924, 2.123], [1.98, 8.866, 7.616], [6.674, 2.496, 6.818], [1.582, 8.155, 0.801], [6.965, 0.212, 4.861], [4.6, 1.538, 1.708], [4.499, 3.981, 8.099], [1.482, 2.445, 0.721], [9.468, 4.87, 4.009], [0.568, 7.631, 3.499], [1.361, 5.297, 1.769], [3.729, 6.489, 6.769]], "Y": [[2.107, 1.636, 7.098], [6.079, 5.181, 4.954], [2.069, 0.275, 3.328], [9.071, 1.808, 2.753], [7.368, 6.487, 8.699], [4.596, 4.406, 1.42], [3.11, 0.289, 9.794], [5.511, 9.266, 7.174], [6.959, 1.187, 0.05]]}}, "structure_relaxed_by_dft": {"cubic_cell_side_angstrom": 10.149, "positions_angstrom": {"La": [[9.19, 9.533, 8.545], [5.561, 8.532, 2.626], [2.261, 4.238, 4.766], [0.959, 6.018, 8.772]], "N": [[2.952, 1.909, 5.023], [9.63, 5.263, 5.727], [0.752, 9.71, 6.746], [0.628, 4.066, 0.718], [5.985, 1.478, 5.528], [9.073, 4.518, 8.506], [0.47, 5.925, 3.174], [7.875, 5.038, 3.509], [9.598, 7.952, 4.819], [3.185, 2.231, 1.15], [1.437, 8.685, 9.268], [0.263, 8.464, 1.956], [5.728, 3.893, 6.984], [1.881, 6.53, 0.745], [3.39, 9.792, 7.631], [7.621, 7.642, 2.119], [7.84, 5.235, 0.632]], "O": [[2.291, 7.284, 7.034], [8.428, 9.943, 0.793], [9.068, 7.601, 9.961], [9.365, 7.321, 7.494], [6.96, 8.73, 8.632], [5.098, 0.239, 0.809], [4.935, 7.097, 7.584], [3.763, 2.46, 8.288], [8.587, 2.579, 0.536], [1.334, 1.672, 9.435], [8.176, 2.983, 6.334], [1.97, 8.325, 3.949], [2.81, 9.152, 1.397], [5.847, 2.555, 1.503], [0.074, 0.461, 4.233], [0.71, 3.252, 6.787], [7.341, 6.624, 6.189], [3.225, 4.971, 7.519], [5.71, 6.03, 2.467], [6.84, 1.447, 8.065], [8.267, 10.056, 5.889], [2.646, 4.618, 2.483], [7.4, 0.481, 3.34], [4.825, 3.515, 3.992], [10.127, 3.418, 3.823], [0.824, 1.471, 1.853], [5.992, 9.042, 4.905], [4.544, 0.903, 3.237], [4.872, 4.624, 9.52], [4.0, 6.047, 5.295]], "Si": [[8.975, 4.101, 0.057], [4.574, 2.009, 4.58], [9.397, 3.946, 6.907], [9.834, 9.574, 5.409], [8.947, 6.836, 5.987], [8.836, 8.393, 1.239], [7.401, 5.929, 2.125], [1.996, 8.846, 7.607], [6.66, 2.493, 6.816], [1.596, 8.192, 0.803], [6.976, 0.208, 4.852], [4.598, 1.55, 1.708], [4.458, 3.91, 8.131], [1.481, 2.455, 0.72], [9.461, 4.887, 4.007], [0.566, 7.65, 3.497], [1.351, 5.31, 1.773], [3.705, 6.418, 6.837]], "Y": [[2.1, 1.613, 7.06], [6.086, 5.165, 4.998], [2.071, 0.267, 3.294], [9.08, 1.811, 2.748], [7.406, 6.507, 8.716], [4.595, 4.408, 1.471], [3.124, 0.32, 9.744], [5.508, 9.173, 7.151], [6.96, 1.247, 0.032]]}}, "run_times": ["a learned potential's quench at 7 K/ps in LAMMPS, 4 melts to a run, 4 runs (398 to 401 atoms): 4,112 to 4,558 s each on 4 vCPUs (AMD EPYC).", "a learned potential's quench of 6 small cells in LAMMPS (80 atoms): 218 s on 4 vCPUs (AMD EPYC).", "r²SCAN relaxation, 6 runs (78 to 80 atoms): 32 to 133 s each on 16 vCPUs (AMD EPYC, Intel Xeon).", "r²SCAN single point, 6 runs (78 to 80 atoms): 7 to 25 s each on 16 vCPUs (AMD EPYC, Intel Xeon).", "HSE06 single point, 6 runs (78 to 80 atoms): 14 to 45 s each on 16 vCPUs (AMD EPYC, Intel Xeon)."]}